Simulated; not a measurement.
{"formula": "BaPa2O6", "space_group": "P-3m1", "property": "orbital make-up of the electronic states", "method": {"name": "r²SCAN, with Löwdin's projections of the states", "program": "our DFT code", "known_error": "In our tests on 61 crystals, our DFT code and VASP agreed within 0.05 eV on a centre and 1 point on a share nine times in ten, but another choice of orbitals often changes a share by 10 to 60% of itself, and typically moves a centre by 0.1 eV, or by 0.3 for an early metal's d and 0.7 for a metal's p."}, "notes": ["Our DFT code projects the states on free atoms' orbitals, made orthogonal by Löwdin's method, and our own script averages over energy, so counts and shares are approximate.", "A shell's centre is the mean energy of the middle 80% of its filled states, over all its element's atoms, and its marks are the means around their 10% and 90% points. Its count includes its share of the bonds, so a formally empty shell has one too.", "What a shell has below the lowest energy that is counted, as in the 2s bands of N, O and F, is left out, so its count can be short.", "Energies are from the valence-band top, and states are counted down to −12 eV, or −17 for Ba 5p. A shell may have gaps between its marks, so its centre is a mean and needn't be a level. Weight in a distant band can pull a mark far out, and the centre too.", "In reality the 5f states of Pa are much changed by spin–orbit coupling and by correlation, which are left out, so their figures are only a rough guide.", "The shares of the highest filled and the lowest empty state are means over any states that are degenerate with them. Those within 0.3 eV can differ, since a flatter band nearby can outweigh that state.", "The rest of the states lies in shells that aren't named, such as most elements' outer s, or in no orbital, as between the atoms. Most metals' empty p shells aren't projected on, so their neighbours' counts and shares take in part of that weight.", "The empty d shell of Ba is projected on for the shares, and not for the counts.", "The d shells of Ba and Pa are wide enough to take in part of the neighbours' states, so their weight in the filled states can be too high.", "These states are calculated without spin–orbit coupling, which would split Ba 5p.", "The remaining notes are on the crystal's structure and ground state.", "Few compounds of Pa have been made, so a missing competing phase is likelier than usual.", "Where empty 5f levels set the gap, that in r²SCAN can be far narrower than a hybrid functional's, and we haven't tested it against measurement.", "With spin–orbit coupling a gap in r²SCAN is usually too narrow, so it needn't be nearer the real one than the gap without."], "structure": {"cell": {"a": 3.967, "c": 9.801}, "sites": [["Ba", "1a", 0, 0, 0], ["Pa", "2d", "1/3", "2/3", 0.3429], ["O", "2c", 0, 0, 0.2994], ["O", "2d", "1/3", "2/3", 0.1364], ["O", "2d", "1/3", "2/3", 0.5731]], "relaxed_in": "r²SCAN", "starting_structure": "a guess, made by putting other elements into another crystal's structure, and relaxing or resizing it with learned potentials"}, "values": {"filled_shells": {"Ba 5p": {"electrons_per_atom": 5.9, "centre_eV": -9.69, "lower_mark_eV": -10.1, "upper_mark_eV": -7.9}, "Pa 6d": {"electrons_per_atom": 1.5, "centre_eV": -2.89, "lower_mark_eV": -4.0, "upper_mark_eV": -1.2}, "Pa 5f": {"electrons_per_atom": 1.5, "centre_eV": -1.39, "lower_mark_eV": -2.9, "upper_mark_eV": -0.4}, "O 2p": {"electrons_per_atom": 4.7, "centre_eV": -1.7, "lower_mark_eV": -3.6, "upper_mark_eV": -0.3}}, "shares_within_0.3_eV_of_the_valence_band_top_percent": {"O 2p": 86, "Pa 5f": 7, "Ba 5d": 1, "Pa 6d": 1, "the rest": 4}, "shares_within_0.3_eV_of_the_conduction_band_bottom_percent": {"Pa 5f": 94, "O 2p": 3, "Pa 6d": 2, "Ba 5d": 1, "the rest": 1}, "shares_of_the_highest_filled_state_percent": {"O 2p": 90, "Pa 5f": 4, "Pa 6d": 1, "the rest": 5}, "shares_of_the_lowest_empty_state_percent": {"Pa 5f": 92, "Pa 6d": 3, "Ba 5d": 3, "O 2p": 1, "the rest": 1}}, "ground_state": {"method": "r²SCAN", "program": "our DFT code", "energy_above_hull_meV_per_atom": 0, "magnetic_order": "none"}, "notes_on_the_results": {"notes": ["The highest energy at which Ba 5p holds most of the states is −9.25 eV, and the next band begins 4.80 eV above that."]}, "run_times": {"this_property": ["Our DFT code, r²SCAN single point with density of states, 2 runs (9 atoms, 147 k-points, 1,536-point k-mesh for the density of states): 9 to 13 s each on 16 vCPUs (Intel Xeon).", "Of these, the runs added for the analysis of the shells (methods run: r²SCAN) used 2.4 vCPU-minutes.", "Of these, the runs added for the analysis of the band edges (methods run: r²SCAN) used 3.5 vCPU-minutes.", "A calculation may also rest on runs that weren't added for it."]}}